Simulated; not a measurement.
{"property": "migration barrier, by several methods", "host": "InGaAs2", "host_structure": "ordered zinc-blende", "defect": "interstitial Cl", "charge": 1, "unpaired_electrons": 0, "definition": "The highest point of the lowest path that was found on which the guest can travel without end in at least one direction, counted from the defect's lowest form (a form is a relaxed local minimum), at a fixed charge and spin. As for diffusion in equilibrium, the path needn't pass through that form, though a guest that starts there has to get out of it first. The guest may take a host atom's site while that atom stays beside it (within 3.3 Å for the lowest form, unless the path has a lower one, and about 4.7 Å on the way, or 0.3 Å more in the larger cell). It leaves out the energy to form the defect, and any trapping at others. That path is r²SCAN's, for travel within the (0 0 1) plane. A rough first look in r²SCAN tried the charges +1 and −1. This one was taken as the lowest of those over part of the gap. It needn't be the stable one at a given Fermi level.", "in_every_method": "The structures are r²SCAN's, in fixed supercells on the host's r²SCAN lattice, and the other methods' values are at those. A method shares the doubts of those that it builds on. There is no zero-point, thermal or spin–orbit term, and the two functionals have no added dispersion term. The values are for supercells with no spin polarisation, and a state with opposite moments on two parts of the defect can be lower. A charged cell has a uniform background, and no correction, which would nearly cancel in a barrier.", "check_against_measurements": "The measured barriers were of guests and vacancies, mostly in silicon, all under 2.1 eV, and none of a halogen. RPA+ and CCSD(T) came no nearer than r²SCAN. The search can miss a lower form or path, which no later method would mend, and a measured barrier can include trapping or be along a harder direction.", "methods": [{"method": "r²SCAN", "program": "dft", "how": "Plane-wave PAW DFT, on the host's r²SCAN lattice, with the supercell fixed and all atoms free. Forms were relaxed from many starts and joined by climbing-image elastic bands, in r²SCAN at 420 eV, in 64 sites with 2×2×2 k-points. The search then went on from its low forms and hops in 144 sites with one mean-value k-point. In all it took 89 relaxations and 65 bands in r²SCAN. r²SCAN's barrier is from single points on the deciding structures, at 520 eV with 2×2×2 k-points. Those runs were made earlier, and aren't among the times below.", "known_error": "It missed 20 measured barriers in covalent semiconductors by 0.11 eV on average (at worst 0.75 too low).", "barrier_eV": 1.19}, {"method": "HSE06", "program": "dft", "how": "r²SCAN's value, plus the change from r²SCAN to HSE06 in self-consistent single points, in 64 sites at 520 eV with 2×2×2 k-points.", "known_error": "It missed 20 measured barriers in covalent semiconductors by 0.14 eV on average (at worst 0.76 too low).", "barrier_eV": 1.21}, {"method": "RPA+ on r²SCAN's orbitals", "program": "dft", "how": "r²SCAN's value, plus the change from r²SCAN to exact exchange with random-phase correlation and a local short-range correction, evaluated once on r²SCAN's orbitals. That is for the whole cell of 64 sites at 500 eV, without the cores' correlation, at the one k-point (½, ½, 0).", "known_error": "It missed 19 measured barriers in covalent semiconductors by 0.11 eV on average (at worst 0.78 too low). Another k-point moved its change by up to 0.24 eV in a test with a small gap, and by 0.03 or less in four others.", "barrier_eV": 1.18, "each_run_with_its_scf": ["39.8 minutes on 32 vCPUs, with 27 GiB", "40.9 minutes on 32 vCPUs, with 27 GiB"]}, {"method": "RPA+ on HSE06's orbitals", "program": "dft", "how": "HSE06's value, plus the change from HSE06 to exact exchange with random-phase correlation and a local short-range correction, evaluated once on HSE06's orbitals. That is for the whole cell of 64 sites at 500 eV, without the cores' correlation, at the one k-point (½, ½, 0).", "known_error": "It missed 20 measured barriers in covalent semiconductors by 0.11 eV on average (at worst 0.77 too low). Other k-points moved its change by up to 0.05 eV in five hops in Si and Ge.", "doubts": ["Some of these results are doubtful; see the notes after them."], "barrier_eV": 1.18, "each_run_with_its_scf": ["26.2 minutes on 60 vCPUs, with 49 GiB", "59.0 minutes on 60 vCPUs, with 49 GiB"], "notes_on_the_results": {"doubts": ["The program warned of gap_may_close, as given below."]}}, {"method": "CCSD(T) embedded in RPA+", "program": "dft", "how": "The value in RPA+ on HSE06's orbitals, plus the change when coupled cluster with singles, doubles and perturbative triples replaces it for 54 electrons on and around 1 Cl, 1 As, 2 Ga and 1 In, in the same cell and at the same k-point. It keeps about 8 to 11 virtual natural orbitals for each occupied one, with an MP2 correction for more. The rest of the crystal stays in RPA+.", "known_error": "It missed 20 measured barriers in covalent semiconductors by 0.11 eV on average (at worst 0.73 too low). A larger region or more virtual orbitals moved it by up to 0.03 eV in five simple closed-shell hops.", "doubts": ["Some of these results are doubtful; see the notes after them."], "barrier_eV": 1.2, "each_run_with_its_scf_and_rpa": ["55.9 minutes on 60 vCPUs, with 49 GiB", "108.1 minutes on 60 vCPUs, with 49 GiB"], "notes_on_the_results": {"doubts": ["The program warned of gap_may_close, as given below."]}}], "warnings_in_those_runs": {"gap_may_close": "In an SCF for embedding: The band gap may be spurious or overestimated because this calculation uses exact exchange with too few k-points.", "correlation_precision": "With these settings, the correlated method runs partly below double precision."}, "structures": {"about": "r²SCAN's places in the smaller cell, in Å, of the atoms near the change, at the minimum and then at the saddle, where like atoms are paired by nearness. The saddle needn't lie beside the minimum, so the arrows needn't show a single hop, and an atom's periodic image may be nearer to the guest than the place that is shown. A star marks CCSD(T)'s region.", "unit_cell_ang": [[4.153, 0.0, 0.0], [0.0, 4.153, 0.0], [0.0, 0.0, 5.924]], "supercell_ang": [[0.0, 0.0, 11.847], [8.305, 8.305, 5.924], [-8.305, 8.305, -5.924]], "atoms": ["Cl* 0.00 0.00 0.00 → -0.68 0.01 0.00", "As* 0.00 -2.28 0.32 → 0.58 -1.86 -0.34", "Ga* 0.00 1.29 -1.95 → -0.05 1.32 -1.90", "Ga* 0.00 -3.65 -1.69 → -0.14 -3.75 -1.66", "In* 2.26 -1.62 1.60 → 2.26 -1.50 1.62", "In -2.26 -1.62 1.61 → -2.26 -1.56 1.62", "As 0.00 3.06 -0.24 → 0.01 3.08 -0.21"]}, "run_times": ["r²SCAN single point, in the DFT code, 2 runs (65 atoms): 43 s each on 16 vCPUs (AMD EPYC).", "HSE06 single point, in the DFT code, 2 runs (65 atoms): 135 to 224 s each on 16 vCPUs (AMD EPYC).", "RPA+ single point on r²SCAN's orbitals, in the DFT code, 2 runs (65 atoms): 2,388 to 2,454 s each on 32 vCPUs (AMD EPYC).", "RPA+ single point on HSE06's orbitals, in the DFT code, with no result, 2 runs (65 atoms): 1,150 to 1,287 s each on 32 vCPUs (AMD EPYC).", "RPA+ single point on HSE06's orbitals, in the DFT code, 2 runs (65 atoms): 1,575 to 3,544 s each on 60 vCPUs (AMD EPYC, Intel Xeon).", "CCSD(T) within RPA+ single point on HSE06's orbitals, in the DFT code, with no result, 2 runs (65 atoms): 1,221 to 1,253 s each on 32 vCPUs (AMD EPYC).", "CCSD(T) within RPA+ single point on HSE06's orbitals, in the DFT code, 2 runs (65 atoms): 3,356 to 6,489 s each on 60 vCPUs (AMD EPYC, Intel Xeon)."]}